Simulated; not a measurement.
{"material": "R-3m KLaTe₂(10-14) on Ia-3 In₂O₃(110)", "family": "junctions of semiconductors and insulators", "design": {"substrate": "In2O3", "film": "KLaTe2", "fit": 1}, "method": "One abrupt interface between two stoichiometric slabs in vacuum, at 0 K, with the film strained to the substrate. Indices are on the axes of each space group's standard setting. Each crystal was relaxed beforehand in r²SCAN+rVV10 in VASP. The learned potential PET-MAD ranked its faces and endings, and with D3 chose the arrangement, and but for magnetic metals and some other magnets set the film's thinning and inner displacements and each slab's far face, which DFT holds as they are. r²SCAN+rVV10 in our DFT code (PAW, 480 eV, dipole correction) relaxed up to 6 Å on each side of the interface, and the same atoms of each slab alone, for up to three pairs of endings. The values are those of the pair with the highest work of separation less the cost of its two cuts, which is the potential's less what the bare slabs gain in DFT. Band edges are those of the unstrained bulk crystals in HSE06, plus any spin–orbit shift from r²SCAN in VASP, lined up by the atoms' potentials in each slab's middle, and followed to the interface along any field there.", "check_against_measurements": {"summary": "The valence offsets were compared with published measurements on 103 pairs, whatever face was measured, and the conduction offsets on 40, many of them derived from measured gaps. They were 0.91 and 0.93 eV off (root mean square). Half of the valence offsets were within 0.38 eV, but 19 missed by over 1 eV, and the worst by 3.9 eV. Sorted afterwards, those with a face that is said to be made neutral by a partly filled plane, or with a warning of a field, did no better than predicting no change, and those with a gap of over 6 eV were about 1.2 eV off. The work and the dipole are unchecked. About a fifth of the library was added after this comparison: most of its magnets, ordered alloys and semimetals, every crystal of over 24 atoms, and those with Pr, Nd or a noble gas.", "properties": {"valence offset": {"bar": "missed, with a mean error in a change of 0.92 eV, against a bar of 0.35 and 1.76 for predicting no change", "least_change_taken_as_resolved": "0.95 eV"}, "conduction offset": {"bar": "missed, with a mean error in a change of 0.70 eV, against a bar of 0.35 and 1.42 for predicting no change", "least_change_taken_as_resolved": "0.95 eV"}}}, "known_limit": "Our DFT code often warns that a k-mesh, which is shifted off Γ, lacks the crystal's symmetry. For 107 bulk crystals with that warning, the HSE06 gaps were within 0.1 eV of VASP's. Its effect on the slabs is untested.", "warnings": ["Only those faces of In₂O₃ that have small cells were tried, so it may have one of lower energy.", "Nothing tests how far the two crystals would react in time, or whether this interface could be grown. Other faces, endings or oxygen contents can give very different values."], "substrate": {"formula": "In2O3", "space_group": "Ia-3", "lattice_lengths_A": [10.15, 10.15, 10.15], "face": "(110)", "cells_in_the_ending": 1, "outer_planes_before_relaxing": "In₃O₃, InO₃ at 0.4 Å, InO₃ at 1.8 Å, In₃O₂ at 2.1 Å", "on_the_relaxed_bare_face": "each element's outermost atom lies at a depth of 0.0 Å for O and 0.2 Å for In", "hse06_gap_eV": 2.6, "r2scan_rvv10_gap_without_spin_orbit_coupling_eV": 1.61, "spin_orbit_coupling_included": true, "bare_ionisation_energy_eV": 7.12, "bare_electron_affinity_eV": 4.51}, "film": {"formula": "KLaTe2", "space_group": "R-3m", "lattice_lengths_A": [4.692, 4.692, 24.261], "face": "(10-14)", "cells_in_the_ending": 1, "outer_planes_before_relaxing": "KLaTe₂, KLaTe₂ at 3.5 Å", "on_the_relaxed_bare_face": "each element's outermost atom lies at a depth of 0.0 Å for Te, 0.1 Å for K and 0.3 Å for La", "note": "The lattice lengths are the unstrained crystal's, and the bare levels the strained film's.", "hse06_gap_eV": 1.96, "r2scan_rvv10_gap_without_spin_orbit_coupling_eV": 1.93, "spin_orbit_coupling_included": true, "bare_ionisation_energy_eV": 4.86, "bare_electron_affinity_eV": 2.9}, "fit": "3 cells of KLaTe₂(10-14) on 2 of In₂O₃(110), with [20-2-1] along [001], in 145.7 Å² and 312 atoms; the film is strained by +4.3% and +2.0% in the plane and −0.9% along its normal", "values": {"valence_offset_eV": 2.27, "conduction_offset_eV": 1.62, "work_of_separation_J_per_m2": 1.24, "shortest_distance_across_A": 2.21, "interface_dipole_eV": 0.02, "alignment": "staggered (type II), with the lower conduction edge in In₂O₃ and the higher valence edge in KLaTe₂"}, "standard_errors": {"work_of_separation_J_per_m2": 0.01, "valence_offset_eV": 0.11, "conduction_offset_eV": 0.11, "interface_dipole_eV": 0.13, "shortest_distance_across_A": 0.01}, "definitions": {"valence_offset_eV": "The film's valence edge less the substrate's.", "conduction_offset_eV": "The film's conduction edge less the substrate's.", "work_of_separation_J_per_m2": "The energy to part the interface into two relaxed slabs, with the film still strained.", "shortest_distance_across_A": "The shortest distance between an atom of the substrate and one of the film.", "interface_dipole_eV": "How far joining raises the film's levels against the substrate's, from where a common vacuum level puts them.", "standard_errors": "Rough allowances for tied endings, a field in a slab, charge in r²SCAN's bands or a semimetal's gap on the k-mesh. They aren't statistical, and leave out the method's own error."}, "search": ["the learned potential PET-MAD, with D3's dispersion, relaxed 32 placings of 2 pairs of endings, and has a work of separation of 1.28 J/m² for this one", "In₂O₃ ends, before relaxing and in one cell of its face, in In₃O₃, InO₃ at 0.4 Å, InO₃ at 1.8 Å, In₃O₂ at 2.1 Å", "KLaTe₂ ends, before relaxing and in one cell of its face, in KLaTe₂, KLaTe₂ at 3.5 Å"], "other_endings": ["in the same DFT with In₂O₃ ending in InO₃, In₃O₂ at 0.4 Å, O at 0.6 Å, In₃O₃ at 2.0 Å, which ranks 0.02 J/m² behind: valence offset +2.04 eV, conduction offset +1.40 eV, dipole −0.24 eV and work of separation 1.22 J/m², with a bare ionisation energy of 7.15 eV for In₂O₃ and La–O nearest across (its joined cell's furthest atom, of O, moved 1.19 Å)", "another pair of endings ties with the first, in this ranking or in the potential's alone, so its values could have come first"], "bonding": "shortest distance across 2.21 Å (La–O, the film's atom first); contacts within 1.17 times their covalent radii and 0.7 Å of both atoms' shortest: La–O 3.4 per nm² at 2.21–2.49 Å, K–O 2.7 per nm² at 2.70–2.98 Å, Te–In 4.1 per nm² at 2.73–3.10 Å, K–In 0.7 per nm² at 3.32 Å", "structure": {"cell_A": [[5.86, 8.288, 0.0], [-11.721, 8.288, 0.0], [0.0, 0.0, 53.76]], "symbols": "O O In O In In O In O O In O O O In In O O O In O O In O In In O In O O In O O O In In O O O In O O In O In In O In O O In O O O In In O O O In O O In O In In O In O O In O O O In In O O O In O O In O In In O In O O In O O O In In O O O In O O In O In In O In O O In O O O In In O O O In O O In O In In O In O O In O O O In In O O O In O O In O In In O In O O In O O O In In O O O In O O In O In In O In O O In O O O In In O O O In O O In O In In O In O O In O O O In In O O O In O O In O In In O In O O In O O O In In O O O In O O In O In In O In O O In O O O In In O O O In Te K La Te Te K La Te Te K La Te Te K La Te Te K La Te Te K La Te Te K La Te Te K La Te Te K La Te Te K La Te Te K La Te Te K La Te Te K La Te Te K La Te Te K La Te Te K La Te Te K La Te Te K La Te", "substrate_atoms": 240, "positions_from_the_learned_potential_A": [[-6.48, 12.33, 7.18], [-3.75, 10.37, 7.24], [1.26, 2.32, 7.48], [2.67, 6.65, 7.41], [-7.33, 8.29, 7.59], [-1.46, 4.17, 7.6], [-8.45, 10.03, 7.41], [-7.07, 14.3, 7.77], [-2.01, 6.25, 7.71], [0.71, 4.32, 7.69], [-7.15, 11.26, 8.92], [0.42, 7.23, 9.11], [-10.74, 9.48, 9.2], [-6.31, 9.25, 9.17], [-4.19, 9.6, 9.26], [1.67, 5.47, 9.18], [4.9, 7.5, 9.41], [-5.02, 11.64, 9.49], [-7.99, 13.17, 9.41], [-1.68, 7.34, 9.5], [0.86, 4.14, 10.7], [-8.1, 10.58, 10.76], [-7.53, 8.43, 10.84], [-5.19, 14.15, 11.01], [-10.25, 10.35, 11.1], [4.38, 6.21, 11.07], [2.23, 6.55, 11.1], [-1.25, 4.0, 11.32], [-3.61, 10.13, 11.33], [-9.62, 8.26, 11.39], [1.66, 5.04, 12.61], [5.01, 7.53, 12.68], [-6.71, 9.04, 12.69], [-7.83, 13.23, 12.75], [-7.52, 11.12, 12.85], [-1.66, 6.97, 12.85], [-5.43, 11.53, 12.95], [1.97, 2.9, 13.01], [-0.43, 5.16, 13.01], [-4.59, 9.46, 13.09], [-0.69, 8.17, 14.32], [1.97, 6.18, 14.38], [4.2, 6.35, 14.4], [-0.43, 2.22, 14.58], [-1.47, 4.14, 14.64], [-7.33, 8.29, 14.64], [-5.43, 14.35, 14.71], [-10.06, 10.22, 14.88], [-7.83, 10.39, 14.9], [-5.17, 8.4, 14.97], [-1.27, 7.11, 16.2], [-5.43, 11.42, 16.27], [-7.83, 13.67, 16.28], [-0.43, 5.05, 16.34], [1.66, 5.46, 16.44], [-4.2, 9.6, 16.44], [1.97, 3.35, 16.54], [0.85, 7.53, 16.6], [-10.87, 9.04, 16.6], [-7.52, 11.53, 16.68], [3.78, 8.29, 17.91], [-2.24, 6.44, 17.97], [-4.59, 12.57, 17.99], [-8.1, 10.02, 18.17], [4.4, 6.22, 18.23], [1.47, 2.07, 18.23], [-0.69, 2.41, 18.29], [1.66, 8.15, 18.47], [2.24, 5.99, 18.49], [-6.71, 12.43, 18.55], [-4.2, 9.18, 19.78], [2.08, 3.39, 19.86], [-0.85, 4.9, 19.87], [-10.76, 9.08, 19.93], [-1.66, 6.97, 20.03], [-7.52, 11.12, 20.03], [0.43, 7.38, 20.12], [4.9, 7.04, 20.18], [-6.29, 9.3, 20.19], [1.27, 5.32, 20.27], [-6.55, 12.32, 21.5], [-3.89, 10.32, 21.56], [1.27, 2.21, 21.58], [2.5, 6.37, 21.76], [-7.33, 8.29, 21.82], [-1.47, 4.14, 21.82], [-8.36, 10.21, 21.88], [-7.13, 14.36, 22.06], [-1.97, 6.25, 22.08], [0.69, 4.26, 22.14], [-7.12, 11.26, 23.3], [0.45, 7.27, 23.51], [-10.8, 9.54, 23.47], [-6.27, 9.18, 23.5], [-4.18, 9.59, 23.58], [1.67, 5.45, 23.64], [4.87, 7.5, 23.74], [-5.01, 11.64, 23.73], [-7.94, 13.2, 23.79], [-1.65, 7.38, 23.84], [0.88, 4.13, 25.25], [-8.24, 10.53, 24.92], [-7.55, 8.4, 25.09], [-5.15, 14.17, 25.25], [1.42, 2.02, 25.45], [-7.3, 14.48, 25.45], [2.25, 6.61, 25.54], [-1.29, 4.03, 25.7], [-3.57, 10.09, 25.65], [-9.64, 8.27, 25.73], [1.67, 5.13, 27.03], [5.18, 7.38, 27.14], [-6.82, 9.07, 26.93], [-7.97, 13.11, 26.94], [-7.49, 11.12, 26.78], [-1.76, 7.07, 27.17], [-5.5, 11.62, 27.0], [-9.5, 10.64, 27.51], [-0.47, 5.29, 27.4], [-4.81, 9.6, 27.26], [-3.55, 4.04, 7.18], [-0.82, 2.08, 7.24], [-1.67, 10.61, 7.48], [-6.12, 6.65, 7.41], [1.46, 8.29, 7.59], [-4.39, 12.45, 7.6], [0.34, 10.03, 7.41], [-4.14, 6.02, 7.77], [-4.94, 14.54, 7.71], [-2.22, 12.61, 7.69], [1.64, 11.26, 8.92], [-8.37, 7.23, 9.11], [-1.95, 9.48, 9.2], [2.49, 9.25, 9.17], [-1.26, 1.32, 9.26], [-7.12, 5.47, 9.18], [-3.89, 7.5, 9.41], [-2.09, 3.36, 9.49], [-5.06, 4.88, 9.41], [-4.61, 15.63, 9.5], [-2.07, 12.43, 10.7], [0.69, 10.58, 10.76], [1.26, 8.43, 10.84], [-2.26, 5.86, 11.01], [-1.46, 10.35, 11.1], [-4.41, 6.21, 11.07], [-6.56, 6.55, 11.1], [-4.18, 12.28, 11.32], [-0.68, 1.84, 11.33], [-0.83, 8.26, 11.39], [-1.27, 13.33, 12.61], [-3.78, 7.53, 12.68], [2.08, 9.04, 12.69], [-4.9, 4.94, 12.75], [1.27, 11.12, 12.85], [-4.59, 15.26, 12.85], [-2.5, 3.24, 12.95], [-0.96, 11.19, 13.01], [-3.36, 13.45, 13.01], [4.2, 9.46, 13.09], [-9.48, 8.17, 14.32], [-6.82, 6.18, 14.38], [-4.59, 6.35, 14.4], [-3.36, 10.51, 14.58], [-4.4, 12.43, 14.64], [1.47, 8.29, 14.64], [-2.5, 6.06, 14.71], [-1.27, 10.22, 14.88], [0.96, 10.39, 14.9], [3.62, 8.4, 14.97], [-10.06, 7.11, 16.2], [-2.5, 3.13, 16.27], [-4.9, 5.39, 16.28], [-3.36, 13.34, 16.34], [-7.13, 5.46, 16.44], [-1.27, 1.31, 16.44], [-0.96, 11.64, 16.54], [-7.94, 7.53, 16.6], [-2.08, 9.04, 16.6], [1.27, 11.53, 16.68], [-5.01, 8.29, 17.91], [-5.17, 14.73, 17.97], [-1.66, 4.28, 17.99], [0.69, 10.02, 18.17], [-4.4, 6.22, 18.23], [-1.47, 10.36, 18.23], [-3.62, 10.7, 18.29], [-7.13, 8.15, 18.47], [-6.55, 5.99, 18.49], [-3.78, 4.15, 18.55], [-1.27, 0.9, 19.78], [-0.85, 11.67, 19.86], [-3.78, 13.19, 19.87], [-1.97, 9.08, 19.93], [-4.59, 15.26, 20.03], [1.27, 11.12, 20.03], [-8.36, 7.38, 20.12], [-3.89, 7.04, 20.18], [2.5, 9.3, 20.19], [-1.66, 13.61, 20.27], [-3.62, 4.03, 21.5], [-0.96, 2.04, 21.56], [-1.66, 10.5, 21.58], [-6.29, 6.37, 21.76], [1.47, 8.29, 21.82], [-4.4, 12.43, 21.82], [0.43, 10.21, 21.88], [-4.2, 6.08, 22.06], [-4.9, 14.54, 22.08], [-2.24, 12.54, 22.14], [-4.19, 2.98, 23.36], [-8.38, 7.27, 23.42], [-1.94, 9.5, 23.47], [2.5, 9.21, 23.52], [-1.28, 1.32, 23.58], [-7.12, 5.46, 23.55], [-3.88, 7.49, 23.74], [-2.05, 3.42, 23.81], [-4.99, 4.91, 23.8], [-4.62, 15.7, 23.81], [-2.04, 12.35, 24.95], [0.75, 10.59, 25.18], [1.32, 8.47, 25.22], [-2.32, 5.92, 25.43], [-1.43, 10.33, 25.41], [-4.46, 6.26, 25.43], [-6.6, 6.53, 25.43], [-4.17, 12.3, 25.54], [-0.71, 1.83, 25.7], [-0.82, 8.29, 25.81], [-1.3, 13.2, 26.78], [-3.98, 7.59, 27.18], [2.09, 9.11, 27.18], [-5.06, 5.1, 27.21], [1.27, 11.18, 27.23], [-4.46, 15.18, 27.08], [-2.41, 3.28, 27.4], [-0.92, 11.16, 27.34], [-3.31, 13.42, 27.19], [4.16, 9.26, 27.32], [-1.56, 12.24, 46.58], [-5.15, 11.29, 46.47], [-8.17, 7.04, 46.23], [-8.8, 10.28, 46.33], [-8.04, 7.22, 43.13], [-5.76, 14.57, 43.12], [-8.68, 10.45, 43.12], [-5.43, 10.9, 43.0], [-4.73, 7.74, 39.88], [-8.31, 6.83, 39.76], [-5.38, 10.97, 39.76], [-6.02, 14.21, 39.65], [-5.32, 11.04, 36.54], [-8.9, 10.13, 36.42], [-5.97, 14.27, 36.42], [-8.57, 6.46, 36.3], [-2.02, 11.61, 33.23], [-5.57, 10.66, 33.16], [-8.5, 6.56, 32.98], [-9.2, 9.77, 32.91], [-8.53, 6.78, 29.68], [-2.3, 11.27, 29.63], [-5.07, 6.7, 29.11], [-5.62, 9.92, 29.94], [-5.46, 15.0, 46.58], [2.66, 5.76, 46.47], [-0.35, 1.51, 46.23], [-0.99, 4.76, 46.33], [-0.23, 1.69, 43.13], [2.05, 9.05, 43.12], [-0.86, 4.93, 43.12], [2.38, 5.38, 43.0], [-8.64, 10.5, 39.88], [-0.5, 1.3, 39.76], [2.44, 5.44, 39.76], [1.79, 8.68, 39.65], [2.49, 5.52, 36.54], [-1.09, 4.61, 36.42], [1.84, 8.75, 36.42], [-0.75, 0.94, 36.3], [-5.9, 14.37, 33.2], [2.2, 5.14, 33.16], [-0.71, 1.04, 33.11], [-1.37, 4.2, 32.9], [-0.59, 1.07, 29.9], [-6.46, 13.59, 29.21], [-9.08, 9.95, 29.55], [1.84, 4.89, 29.88], [2.35, 9.48, 46.58], [-1.25, 8.53, 46.47], [-4.26, 4.28, 46.23], [-4.9, 7.52, 46.33], [-4.13, 4.45, 43.13], [-1.86, 11.81, 43.12], [-4.77, 7.69, 43.12], [-1.53, 8.14, 43.0], [-0.83, 4.98, 39.88], [-4.4, 4.07, 39.76], [-1.47, 8.21, 39.76], [-2.12, 11.44, 39.65], [-1.42, 8.28, 36.54], [-4.99, 7.37, 36.42], [-2.06, 11.51, 36.42], [-4.66, 3.7, 36.3], [1.9, 8.81, 33.26], [-1.72, 7.86, 33.17], [-4.57, 3.81, 33.14], [-5.31, 6.9, 32.77], [-4.56, 3.59, 30.06], [1.54, 8.36, 29.77], [-1.35, 4.21, 29.36], [-1.94, 7.44, 29.88]], "relaxed_positions_A": [[-6.48, 12.33, 7.18], [-3.75, 10.37, 7.24], [1.26, 2.32, 7.48], [2.67, 6.65, 7.41], [-7.33, 8.29, 7.59], [-1.46, 4.17, 7.6], [-8.45, 10.03, 7.41], [-7.07, 14.3, 7.77], [-2.01, 6.25, 7.71], [0.71, 4.32, 7.69], [-7.15, 11.26, 8.92], [0.42, 7.23, 9.11], [-10.74, 9.48, 9.2], [-6.31, 9.25, 9.17], [-4.19, 9.6, 9.26], [1.67, 5.47, 9.18], [4.9, 7.5, 9.41], [-5.02, 11.64, 9.49], [-7.99, 13.17, 9.41], [-1.68, 7.34, 9.5], [0.86, 4.14, 10.7], [-8.1, 10.58, 10.76], [-7.53, 8.43, 10.84], [-5.19, 14.15, 11.01], [-10.25, 10.35, 11.1], [4.38, 6.21, 11.07], [2.23, 6.55, 11.1], [-1.25, 4.0, 11.32], [-3.61, 10.13, 11.33], [-9.62, 8.26, 11.39], [1.66, 5.04, 12.61], [5.01, 7.53, 12.68], [-6.71, 9.04, 12.69], [-7.83, 13.23, 12.75], [-7.52, 11.12, 12.85], [-1.66, 6.97, 12.85], [-5.43, 11.53, 12.95], [1.97, 2.9, 13.01], [-0.43, 5.16, 13.01], [-4.59, 9.46, 13.09], [-0.69, 8.17, 14.32], [1.97, 6.18, 14.38], [4.2, 6.35, 14.4], [-0.43, 2.22, 14.58], [-1.47, 4.14, 14.64], [-7.33, 8.29, 14.64], [-5.43, 14.35, 14.71], [-10.06, 10.22, 14.88], [-7.83, 10.39, 14.9], [-5.17, 8.4, 14.97], [-1.27, 7.11, 16.2], [-5.43, 11.42, 16.27], [-7.83, 13.67, 16.28], [-0.43, 5.05, 16.34], [1.66, 5.46, 16.44], [-4.2, 9.6, 16.44], [1.97, 3.35, 16.54], [0.85, 7.53, 16.6], [-10.87, 9.04, 16.6], [-7.52, 11.53, 16.68], [3.78, 8.29, 17.91], [-2.24, 6.44, 17.97], [-4.59, 12.57, 17.99], [-8.1, 10.02, 18.17], [4.4, 6.22, 18.23], [1.47, 2.07, 18.23], [-0.69, 2.41, 18.29], [1.66, 8.15, 18.47], [2.24, 5.99, 18.49], [-6.71, 12.43, 18.55], [-4.2, 9.18, 19.78], [2.08, 3.39, 19.86], [-0.85, 4.9, 19.87], [-10.76, 9.08, 19.93], [-1.66, 6.97, 20.03], [-7.52, 11.12, 20.03], [0.43, 7.38, 20.12], [4.9, 7.04, 20.18], [-6.29, 9.3, 20.19], [1.27, 5.32, 20.27], [-6.55, 12.32, 21.5], [-3.89, 10.32, 21.56], [1.27, 2.21, 21.58], [2.5, 6.37, 21.76], [-7.33, 8.29, 21.82], [-1.47, 4.14, 21.82], [-8.36, 10.21, 21.88], [-7.13, 14.36, 22.06], [-1.97, 6.25, 22.08], [0.69, 4.26, 22.14], [-7.12, 11.26, 23.31], [0.45, 7.27, 23.5], [-10.8, 9.55, 23.47], [-6.27, 9.18, 23.48], [-4.18, 9.59, 23.59], [1.67, 5.44, 23.66], [4.87, 7.5, 23.73], [-5.0, 11.64, 23.72], [-7.94, 13.2, 23.77], [-1.65, 7.38, 23.85], [0.88, 4.13, 25.25], [-8.24, 10.53, 24.93], [-7.55, 8.4, 25.09], [-5.15, 14.17, 25.24], [1.43, 2.02, 25.46], [-7.29, 14.47, 25.46], [2.24, 6.6, 25.53], [-1.28, 4.03, 25.71], [-3.57, 10.08, 25.64], [-9.64, 8.26, 25.72], [1.68, 5.13, 27.05], [5.18, 7.4, 27.11], [-6.79, 9.06, 26.91], [-7.97, 13.1, 26.93], [-7.49, 11.11, 26.81], [-1.76, 7.07, 27.17], [-5.5, 11.61, 26.97], [-9.5, 10.64, 27.51], [-0.48, 5.28, 27.4], [-4.79, 9.61, 27.28], [-3.55, 4.04, 7.18], [-0.82, 2.08, 7.24], [-1.67, 10.61, 7.48], [-6.12, 6.65, 7.41], [1.46, 8.29, 7.59], [-4.39, 12.45, 7.6], [0.34, 10.03, 7.41], [-4.14, 6.02, 7.77], [-4.94, 14.54, 7.71], [-2.22, 12.61, 7.69], [1.64, 11.26, 8.92], [-8.37, 7.23, 9.11], [-1.95, 9.48, 9.2], [2.49, 9.25, 9.17], [-1.26, 1.32, 9.26], [-7.12, 5.47, 9.18], [-3.89, 7.5, 9.41], [-2.09, 3.36, 9.49], [-5.06, 4.88, 9.41], [-4.61, 15.63, 9.5], [-2.07, 12.43, 10.7], [0.69, 10.58, 10.76], [1.26, 8.43, 10.84], [-2.26, 5.86, 11.01], [-1.46, 10.35, 11.1], [-4.41, 6.21, 11.07], [-6.56, 6.55, 11.1], [-4.18, 12.28, 11.32], [-0.68, 1.84, 11.33], [-0.83, 8.26, 11.39], [-1.27, 13.33, 12.61], [-3.78, 7.53, 12.68], [2.08, 9.04, 12.69], [-4.9, 4.94, 12.75], [1.27, 11.12, 12.85], [-4.59, 15.26, 12.85], [-2.5, 3.24, 12.95], [-0.96, 11.19, 13.01], [-3.36, 13.45, 13.01], [4.2, 9.46, 13.09], [-9.48, 8.17, 14.32], [-6.82, 6.18, 14.38], [-4.59, 6.35, 14.4], [-3.36, 10.51, 14.58], [-4.4, 12.43, 14.64], [1.47, 8.29, 14.64], [-2.5, 6.06, 14.71], [-1.27, 10.22, 14.88], [0.96, 10.39, 14.9], [3.62, 8.4, 14.97], [-10.06, 7.11, 16.2], [-2.5, 3.13, 16.27], [-4.9, 5.39, 16.28], [-3.36, 13.34, 16.34], [-7.13, 5.46, 16.44], [-1.27, 1.31, 16.44], [-0.96, 11.64, 16.54], [-7.94, 7.53, 16.6], [-2.08, 9.04, 16.6], [1.27, 11.53, 16.68], [-5.01, 8.29, 17.91], [-5.17, 14.73, 17.97], [-1.66, 4.28, 17.99], [0.69, 10.02, 18.17], [-4.4, 6.22, 18.23], [-1.47, 10.36, 18.23], [-3.62, 10.7, 18.29], [-7.13, 8.15, 18.47], [-6.55, 5.99, 18.49], [-3.78, 4.15, 18.55], [-1.27, 0.9, 19.78], [-0.85, 11.67, 19.86], [-3.78, 13.19, 19.87], [-1.97, 9.08, 19.93], [-4.59, 15.26, 20.03], [1.27, 11.12, 20.03], [-8.36, 7.38, 20.12], [-3.89, 7.04, 20.18], [2.5, 9.3, 20.19], [-1.66, 13.61, 20.27], [-3.62, 4.03, 21.5], [-0.96, 2.04, 21.56], [-1.66, 10.5, 21.58], [-6.29, 6.37, 21.76], [1.47, 8.29, 21.82], [-4.4, 12.43, 21.82], [0.43, 10.21, 21.88], [-4.2, 6.08, 22.06], [-4.9, 14.54, 22.08], [-2.24, 12.54, 22.14], [-4.19, 2.98, 23.38], [-8.39, 7.27, 23.41], [-1.94, 9.49, 23.45], [2.5, 9.21, 23.51], [-1.28, 1.32, 23.6], [-7.12, 5.46, 23.56], [-3.88, 7.48, 23.73], [-2.04, 3.42, 23.81], [-4.98, 4.91, 23.79], [-4.62, 15.7, 23.82], [-2.03, 12.34, 24.94], [0.76, 10.59, 25.18], [1.32, 8.46, 25.23], [-2.31, 5.92, 25.42], [-1.42, 10.33, 25.41], [-4.46, 6.27, 25.44], [-6.6, 6.52, 25.41], [-4.16, 12.3, 25.54], [-0.71, 1.83, 25.69], [-0.82, 8.28, 25.78], [-1.3, 13.2, 26.78], [-3.99, 7.59, 27.17], [2.08, 9.1, 27.16], [-5.07, 5.09, 27.2], [1.26, 11.17, 27.25], [-4.46, 15.17, 27.09], [-2.42, 3.27, 27.39], [-0.94, 11.15, 27.33], [-3.3, 13.41, 27.16], [4.16, 9.27, 27.34], [-1.56, 12.27, 46.6], [-5.15, 11.32, 46.48], [-8.17, 7.07, 46.25], [-8.8, 10.31, 46.35], [-8.04, 7.25, 43.15], [-5.77, 14.6, 43.14], [-8.68, 10.48, 43.14], [-5.44, 10.93, 43.02], [-4.73, 7.77, 39.9], [-8.31, 6.86, 39.78], [-5.38, 11.0, 39.78], [-6.02, 14.24, 39.67], [-5.33, 11.08, 36.56], [-8.9, 10.17, 36.44], [-5.97, 14.31, 36.44], [-8.57, 6.49, 36.32], [-2.03, 11.62, 33.22], [-5.58, 10.68, 33.18], [-8.53, 6.56, 33.04], [-9.21, 9.77, 32.92], [-8.58, 6.77, 29.65], [-2.3, 11.28, 29.66], [-5.09, 6.71, 29.1], [-5.67, 9.97, 29.93], [-5.47, 15.03, 46.6], [2.66, 5.8, 46.48], [-0.35, 1.54, 46.25], [-0.99, 4.79, 46.35], [-0.23, 1.72, 43.15], [2.05, 9.08, 43.14], [-0.87, 4.96, 43.14], [2.38, 5.41, 43.02], [-8.64, 10.53, 39.9], [-0.5, 1.33, 39.78], [2.43, 5.47, 39.78], [1.79, 8.71, 39.67], [2.49, 5.55, 36.56], [-1.09, 4.64, 36.44], [1.84, 8.78, 36.44], [-0.76, 0.97, 36.32], [-5.92, 14.38, 33.18], [2.2, 5.16, 33.19], [-0.73, 1.05, 33.15], [-1.37, 4.21, 32.88], [-0.63, 1.04, 29.91], [-6.46, 13.61, 29.24], [-9.12, 9.96, 29.58], [1.85, 4.91, 29.89], [2.35, 9.51, 46.6], [-1.25, 8.56, 46.48], [-4.26, 4.31, 46.25], [-4.9, 7.55, 46.35], [-4.13, 4.48, 43.15], [-1.86, 11.84, 43.14], [-4.77, 7.72, 43.14], [-1.53, 8.17, 43.02], [-0.83, 5.01, 39.9], [-4.4, 4.1, 39.78], [-1.47, 8.24, 39.78], [-2.12, 11.47, 39.67], [-1.42, 8.31, 36.56], [-5.0, 7.4, 36.44], [-2.06, 11.54, 36.44], [-4.66, 3.73, 36.32], [1.89, 8.82, 33.25], [-1.73, 7.89, 33.19], [-4.6, 3.8, 33.16], [-5.32, 6.9, 32.73], [-4.59, 3.58, 30.06], [1.54, 8.37, 29.78], [-1.37, 4.2, 29.36], [-1.95, 7.46, 29.87]], "largest_force_eV_per_A": 0.075}, "run_times": ["structure search with the learned potential PET-MAD and D3 (312 atoms): 1,027 s on 16 vCPUs (AMD EPYC).", "r²SCAN+rVV10 potentials and edges of a bulk crystal in our DFT code, 2 runs (4 to 40 atoms): 5 to 42 s each on 16 vCPUs (AMD EPYC, Intel Xeon).", "HSE06 band edges of a bulk crystal in our DFT code (40 atoms): 15 s on 60 vCPUs (AMD EPYC).", "HSE06 band edges of a bulk crystal in our DFT code (4 atoms): 9 s on 16 vCPUs (AMD EPYC).", "r²SCAN+rVV10 relaxation of a slab in our DFT code, 5 runs (72 to 312 atoms): 44 to 2,601 s each on 16 vCPUs (AMD EPYC, Intel Xeon).", "r²SCAN+rVV10 single point of a slab in our DFT code, 5 runs (72 to 312 atoms): 40 to 561 s each on 16 vCPUs (AMD EPYC, Intel Xeon)."]}